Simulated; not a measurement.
{"series": "A film of a polar (Pca2₁) fluorite-type crystal (001), 8 cation planes thick, at the polar bulk's lattice, between Si-ended MoSi₂(001) electrodes, polarised upwards, with one O moved from the film's outermost layer into the electrode at the top face", "what_changes": "the film", "about": "These values are gathered from the members' own records, and the series may have further members that aren't given here. A pair of members is compared in the methods that have both. The methods disagree on it if two put it in opposite orders, each by more than any stated margin, and it's otherwise too close to tell if one is within that margin. Signs are counted likewise. A percentage is null where the mean size is within the margin. Agreement between methods doesn't show that they're right.", "quantities": [{"quantity": "the energy to make the defect, in eV", "methods_and_checks": ["Each is a shorted, periodic stack at 0 K, relaxed in r²SCAN+rVV10 in VASP from one domain, with interfaces that the learned potential PET-MAD proposed. The other methods are single points on that structure. The electrodes are strained onto the film, by amounts and in cells that can differ between members. An alloy is one ordered arrangement. A stack with an electrode of pure Fe, Co or Ni has collinear spin, and any other has no spin, even if it's magnetic. A defect can trade electrons with the electrodes, and a charged one is then a sheet of charge, which can cost more than a dilute one would. Against measurements of which electrode takes more oxygen from Hf₀.₅Zr₀.₅O₂, three of four pairs are in the right order, which just misses our mark. TiN rightly comes before RuO₂, Mo and Pt, but W wrongly comes after Pt, by 0.3 eV (9%). Faces of nearly the same energy can have very different barriers, and the search can miss a lower one. Between HfO₂, Hf₀.₅Zr₀.₅O₂ and ZrO₂ on one electrode, beyond the usual shift between those films, 30% of the barriers differed by over 0.25 eV (14% of their mean), and the worst by 2.5 eV, which can reverse the change on switching. So such a difference may come from the face that was found, and not from the film or electrode."], "members": [{"member": "HfO₂", "note": "There is one in 52 Å², and the emptied site is 17.5 Å above the bottom cation plane and the atom is 21.8 Å above the bottom cation plane. Its cell has 52 Å², with an electrode strained by up to 3%.", "r²SCAN+rVV10": 4.77, "PBEsol": 4.17, "LDA": 4.01, "RPBE": 4.44}, {"member": "Hf₀.₅Zr₀.₅O₂", "note": "There is one in 53 Å², and the emptied site is 17.7 Å above the bottom cation plane and the atom is 21.8 Å above the bottom cation plane. Its cell has 53 Å², with an electrode strained by up to 4%.", "r²SCAN+rVV10": 4.32, "PBEsol": 3.81, "LDA": 3.64, "RPBE": 4.1}], "agreement": {"margin": 0.05, "all methods": {"on_each_member's_sign": {"agree": 2, "disagree": 0}, "on_each_pair's_order": {"agree": 1, "disagree": 0}}, "PBEsol against r²SCAN+rVV10": {"on_each_member's_sign": {"agree": 2, "disagree": 0}, "on_each_pair's_order": {"agree": 1, "disagree": 0}, "mean_difference": -0.555, "mean_absolute_difference_as_percent_of_the_mean_size": 12.2, "mean_absolute_difference_in_changes_between_members_as_percent_of_their_mean_size": 20.0}, "LDA against r²SCAN+rVV10": {"on_each_member's_sign": {"agree": 2, "disagree": 0}, "on_each_pair's_order": {"agree": 1, "disagree": 0}, "mean_difference": -0.72, "mean_absolute_difference_as_percent_of_the_mean_size": 15.8, "mean_absolute_difference_in_changes_between_members_as_percent_of_their_mean_size": 17.8}, "RPBE against r²SCAN+rVV10": {"on_each_member's_sign": {"agree": 2, "disagree": 0}, "on_each_pair's_order": {"agree": 1, "disagree": 0}, "mean_difference": -0.275, "mean_absolute_difference_as_percent_of_the_mean_size": 6.1, "mean_absolute_difference_in_changes_between_members_as_percent_of_their_mean_size": 24.4}}}]}